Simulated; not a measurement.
{"material": "P6₃/mmc LiO(0001) on P-3m1 SrMg₂N₂(0001)", "family": "junctions of semiconductors and insulators", "design": {"substrate": "SrMg2N2", "film": "LiO", "fit": 1}, "method": "One abrupt interface between two stoichiometric slabs in vacuum, at 0 K, with the film strained to the substrate. Indices are on the axes of each space group's standard setting. Each crystal was relaxed beforehand in r²SCAN+rVV10 in VASP. The learned potential PET-MAD ranked its faces and endings, and with D3 chose the arrangement, and but for magnetic metals and some other magnets set the film's thinning and inner displacements and each slab's far face, which DFT holds as they are. r²SCAN+rVV10 in our DFT code (PAW, 480 eV, dipole correction) relaxed up to 6 Å on each side of the interface, and the same atoms of each slab alone, for up to three pairs of endings. The values are those of the pair with the highest work of separation less the cost of its two cuts, which is the potential's less what the bare slabs gain in DFT. Band edges are those of the unstrained bulk crystals in HSE06, plus any spin–orbit shift from r²SCAN in VASP, lined up by the atoms' potentials in each slab's middle, and followed to the interface along any field there.", "check_against_measurements": {"summary": "The valence offsets were compared with published measurements on 103 pairs, whatever face was measured, and the conduction offsets on 40, many of them derived from measured gaps. They were 0.91 and 0.93 eV off (root mean square). Half of the valence offsets were within 0.38 eV, but 19 missed by over 1 eV, and the worst by 3.9 eV. Sorted afterwards, those with a face that is said to be made neutral by a partly filled plane, or with a warning of a field, did no better than predicting no change, and those with a gap of over 6 eV were about 1.2 eV off. The work and the dipole are unchecked. About a fifth of the library was added after this comparison: most of its magnets, ordered alloys and semimetals, every crystal of over 24 atoms, and those with Pr, Nd or a noble gas.", "properties": {"valence offset": {"bar": "missed, with a mean error in a change of 0.92 eV, against a bar of 0.35 and 1.76 for predicting no change", "least_change_taken_as_resolved": "0.95 eV"}, "conduction offset": {"bar": "missed, with a mean error in a change of 0.70 eV, against a bar of 0.35 and 1.42 for predicting no change", "least_change_taken_as_resolved": "0.95 eV"}}}, "warnings": ["Nothing tests how far the two crystals would react in time, or whether this interface could be grown. Other faces, endings or oxygen contents can give very different values."], "caution": "Some of these results are doubtful; see the notes after them.", "substrate": {"formula": "SrMg2N2", "space_group": "P-3m1", "lattice_lengths_A": [3.603, 3.603, 6.334], "face": "(0001)", "cells_in_the_ending": 1, "outer_planes_before_relaxing": "Mg, N at 0.6 Å, Sr at 2.3 Å", "on_the_relaxed_bare_face": "each element's outermost atom lies at a depth of 0.0 Å for Mg, 0.6 Å for N and 2.3 Å for Sr", "hse06_gap_eV": 2.95, "r2scan_rvv10_gap_without_spin_orbit_coupling_eV": 2.42, "spin_orbit_coupling_included": true, "bare_ionisation_energy_eV": 3.93, "bare_electron_affinity_eV": 0.99}, "film": {"formula": "LiO", "space_group": "P6_3/mmc", "lattice_lengths_A": [3.1, 3.1, 7.562], "face": "(0001)", "cells_in_the_ending": 2, "outer_planes_before_relaxing": "Li, O₂ at 1.1 Å, Li₂ at 1.9 Å, O₂ at 2.7 Å", "on_the_relaxed_bare_face": "each element's outermost atom lies at a depth of 0.0 Å for Li and 0.6 Å for O", "note": "The lattice lengths are the unstrained crystal's, and the bare levels the strained film's.", "hse06_gap_eV": 4.36, "r2scan_rvv10_gap_without_spin_orbit_coupling_eV": 2.72, "spin_orbit_coupling_included": false, "bare_ionisation_energy_eV": 4.21, "bare_electron_affinity_eV": -0.15}, "fit": "4 cells of LiO(0001) on 3 of SrMg₂N₂(0001), with [2-1-10] along [1-100], in 33.7 Å² and 125 atoms; the film is strained by +0.6% and +0.6% in the plane and +0.1% along its normal", "values": {"valence_offset_eV": -1.42, "conduction_offset_eV": -0.0, "work_of_separation_J_per_m2": 1.82, "shortest_distance_across_A": 1.6, "interface_dipole_eV": -1.14, "alignment": "between types I and II, as the two conduction edges are nearly level"}, "standard_errors": {}, "definitions": {"valence_offset_eV": "The film's valence edge less the substrate's.", "conduction_offset_eV": "The film's conduction edge less the substrate's.", "work_of_separation_J_per_m2": "The energy to part the interface into two relaxed slabs, with the film still strained.", "shortest_distance_across_A": "The shortest distance between an atom of the substrate and one of the film.", "interface_dipole_eV": "How far joining raises the film's levels against the substrate's, from where a common vacuum level puts them."}, "search": ["the learned potential PET-MAD, with D3's dispersion, relaxed 32 placings, and has a work of separation of 1.92 J/m² for this one", "SrMg₂N₂ ends, before relaxing and in one cell of its face, in Mg, N at 0.6 Å, Sr at 2.3 Å", "LiO(0001) is made neutral by a partly filled outer plane, and ends, before relaxing and in 2 cells of its face, in Li, O₂ at 1.1 Å, Li₂ at 1.9 Å, O₂ at 2.7 Å"], "other_endings": [], "bonding": "shortest distance across 1.60 Å (O–N, the film's atom first); contacts within 1.17 times their covalent radii and 0.7 Å of both atoms' shortest: O–N 3.0 per nm² at 1.60 Å, Li–N 3.0 per nm² at 2.02 Å, O–Mg 14.8 per nm² at 2.02–2.27 Å, Li–Mg 11.9 per nm² at 2.45–2.69 Å", "structure": {"cell_A": [[0.0, 6.24, 0.0], [-5.404, -3.12, 0.0], [0.0, 0.0, 50.4]], "symbols": "Mg N Sr N Mg Mg N Sr N Mg Mg N Sr N Mg Mg N Sr N Mg Mg N Sr N Mg Mg N Sr N Mg Mg N Sr N Mg Mg N Sr N Mg Mg N Sr N Mg Li O O Li Li O O Li Li O O Li Li O O Li Li O O Li Li O O Li Li O O Li Li O O Li Li O O Li Li O O Li Li O O Li Li O O Li Li O O Li Li O O Li Li O O Li Li O O Li Li O O Li Li O O Li Li O O Li Li O O Li", "substrate_atoms": 45, "positions_from_the_learned_potential_A": [[-1.8, 1.04, 6.84], [-3.6, 2.08, 7.43], [-3.59, 0.01, 9.2], [-1.8, 1.04, 10.99], [-3.6, 2.08, 11.54], [-1.8, 1.04, 13.19], [-3.6, 2.08, 13.75], [-3.6, 0.0, 15.53], [-1.8, 1.04, 17.31], [-3.6, 2.08, 17.87], [-1.8, 1.03, 19.54], [-3.6, 2.08, 20.07], [-3.6, 0.02, 21.88], [-1.79, 1.03, 23.42], [-3.4, 1.89, 24.39], [-3.6, -2.08, 6.84], [-0.0, 2.08, 7.43], [-5.39, -3.11, 9.2], [-3.6, 4.16, 10.99], [-0.0, 2.08, 11.54], [-3.6, -2.08, 13.19], [-0.0, 2.08, 13.75], [0.0, 0.0, 15.53], [-3.6, -2.08, 17.31], [-0.0, 2.08, 17.87], [-3.62, -2.08, 19.53], [-0.0, 2.09, 20.08], [-5.4, 3.07, 21.92], [-3.66, -1.93, 23.52], [-0.19, 2.13, 24.16], [-0.0, 4.16, 6.84], [-1.8, 5.2, 7.43], [-1.79, 3.13, 9.2], [-5.4, 1.04, 10.99], [-1.8, 5.2, 11.54], [-0.0, 4.16, 13.19], [-1.8, 5.2, 13.75], [-1.8, 3.12, 15.53], [-0.0, 4.16, 17.31], [-1.8, 5.2, 17.87], [-5.4, 1.04, 19.52], [-1.8, 5.19, 20.07], [-1.82, 3.14, 21.83], [-5.37, 1.08, 23.69], [-1.78, -0.94, 24.36], [-2.63, -0.71, 43.56], [-0.95, 2.41, 42.84], [-3.52, 0.85, 42.99], [-1.67, 3.97, 42.08], [-4.59, 2.41, 42.31], [-0.89, 2.41, 41.31], [-3.54, 0.85, 41.47], [-2.68, -0.71, 40.3], [-5.36, 0.85, 40.28], [-1.77, 3.97, 39.18], [-4.47, 2.41, 39.18], [-0.87, 2.41, 38.41], [-3.57, 0.85, 38.41], [-1.77, 3.97, 37.64], [-4.47, 2.41, 37.64], [-2.67, -0.71, 36.52], [-5.37, 0.85, 36.52], [-0.87, 2.41, 35.39], [-3.57, 0.85, 35.39], [-1.77, 3.97, 34.62], [-4.47, 2.41, 34.62], [-0.87, 2.41, 33.85], [-3.57, 0.85, 33.85], [-2.67, -0.71, 32.73], [-5.37, 0.85, 32.73], [-1.77, 3.97, 31.61], [-4.47, 2.41, 31.61], [-0.87, 2.41, 30.84], [-3.57, 0.85, 30.84], [-1.76, 3.97, 30.08], [-4.48, 2.41, 30.08], [-2.67, -0.81, 28.98], [-0.03, 3.95, 29.07], [-0.77, 2.5, 27.63], [-3.44, 0.9, 27.88], [-1.98, 3.97, 27.02], [-4.47, 2.33, 27.54], [-0.38, 2.21, 26.19], [-3.48, 0.9, 26.33], [-5.26, 0.85, 25.71], [-2.63, 2.41, 43.56], [-0.95, 5.53, 42.84], [-3.52, 3.97, 42.99], [-1.67, 0.85, 42.08], [-4.59, -0.71, 42.31], [-0.89, 5.53, 41.31], [-3.54, 3.97, 41.47], [-2.68, 2.41, 40.3], [-5.36, -2.27, 40.28], [-1.77, 0.85, 39.18], [-4.47, -0.71, 39.18], [-0.87, 5.53, 38.41], [-3.57, 3.97, 38.41], [-1.77, 0.85, 37.64], [-4.47, -0.71, 37.64], [-2.67, 2.41, 36.52], [-5.37, -2.27, 36.52], [-0.87, 5.53, 35.39], [-3.57, 3.97, 35.39], [-1.77, 0.85, 34.62], [-4.47, -0.71, 34.62], [-0.87, 5.53, 33.85], [-3.57, 3.97, 33.85], [-2.67, 2.41, 32.73], [-5.37, -2.27, 32.73], [-1.77, 0.85, 31.61], [-4.47, -0.71, 31.61], [-0.87, 5.53, 30.84], [-3.57, 3.97, 30.84], [-1.76, 0.86, 30.07], [-4.48, -0.69, 30.08], [-2.73, 2.54, 28.99], [-5.27, -2.22, 29.0], [-0.9, 5.5, 27.85], [-3.65, 3.94, 27.8], [-1.67, 0.88, 26.98], [-4.27, -0.64, 27.33], [-0.69, 5.48, 26.33], [-3.12, 3.81, 24.93], [-4.52, -2.39, 26.13]], "relaxed_positions_A": [[-1.8, 1.04, 6.84], [-3.6, 2.08, 7.43], [-3.59, 0.01, 9.2], [-1.8, 1.04, 10.99], [-3.6, 2.08, 11.54], [-1.8, 1.04, 13.19], [-3.6, 2.08, 13.75], [-3.6, 0.0, 15.53], [-1.8, 1.04, 17.31], [-3.6, 2.08, 17.87], [-1.79, 1.03, 19.54], [-3.6, 2.08, 20.09], [-3.6, 0.02, 21.87], [-1.79, 1.04, 23.47], [-3.42, 1.95, 24.39], [-3.6, -2.08, 6.84], [-0.0, 2.08, 7.43], [-5.39, -3.11, 9.2], [-3.6, 4.16, 10.99], [0.0, 2.08, 11.54], [-3.6, -2.08, 13.19], [0.0, 2.08, 13.75], [0.0, 0.0, 15.53], [-3.6, -2.08, 17.31], [0.0, 2.08, 17.87], [-3.62, -2.08, 19.53], [0.0, 2.09, 20.1], [-5.41, 3.07, 21.91], [-3.64, -1.95, 23.51], [-0.18, 2.14, 24.18], [-0.0, 4.16, 6.84], [-1.8, 5.2, 7.43], [-1.79, 3.13, 9.2], [-5.4, 1.04, 10.99], [-1.8, 5.2, 11.54], [0.0, 4.16, 13.19], [-1.8, 5.2, 13.75], [-1.8, 3.12, 15.53], [0.0, 4.16, 17.31], [-1.8, 5.2, 17.87], [-5.4, 1.04, 19.52], [-1.8, 5.19, 20.08], [-1.81, 3.14, 21.81], [-5.37, 1.09, 23.74], [-1.79, -0.93, 24.38], [-2.65, -0.71, 43.65], [-0.96, 2.41, 42.93], [-3.53, 0.85, 43.08], [-1.68, 3.97, 42.18], [-4.6, 2.41, 42.41], [-0.9, 2.41, 41.4], [-3.55, 0.85, 41.56], [-2.7, -0.71, 40.39], [-5.37, 0.85, 40.37], [-1.78, 3.97, 39.27], [-4.49, 2.41, 39.27], [-0.88, 2.41, 38.5], [-3.58, 0.85, 38.5], [-1.78, 3.97, 37.73], [-4.49, 2.41, 37.73], [-2.68, -0.71, 36.61], [-5.39, 0.85, 36.61], [-0.88, 2.41, 35.49], [-3.58, 0.85, 35.49], [-1.78, 3.97, 34.72], [-4.49, 2.41, 34.72], [-0.88, 2.41, 33.95], [-3.58, 0.85, 33.95], [-2.68, -0.71, 32.82], [-5.39, 0.85, 32.82], [-1.78, 3.97, 31.7], [-4.49, 2.41, 31.7], [-0.88, 2.41, 30.93], [-3.58, 0.85, 30.93], [-1.78, 3.97, 30.17], [-4.5, 2.4, 30.17], [-2.68, -0.83, 29.02], [-0.04, 3.94, 29.12], [-0.78, 2.48, 27.72], [-3.46, 0.89, 27.96], [-2.02, 3.93, 27.02], [-4.48, 2.31, 27.54], [-0.45, 2.25, 26.24], [-3.52, 0.93, 26.42], [-5.29, 0.87, 25.74], [-2.65, 2.41, 43.65], [-0.96, 5.53, 42.93], [-3.53, 3.97, 43.08], [-1.68, 0.85, 42.18], [-4.6, -0.71, 42.41], [-0.9, 5.53, 41.4], [-3.55, 3.97, 41.56], [-2.7, 2.41, 40.39], [-5.37, -2.27, 40.37], [-1.78, 0.85, 39.27], [-4.49, -0.71, 39.27], [-0.88, 5.53, 38.5], [-3.58, 3.97, 38.5], [-1.78, 0.85, 37.73], [-4.49, -0.71, 37.73], [-2.68, 2.41, 36.61], [-5.39, -2.27, 36.61], [-0.88, 5.53, 35.49], [-3.58, 3.97, 35.49], [-1.78, 0.85, 34.72], [-4.49, -0.71, 34.72], [-0.88, 5.53, 33.95], [-3.58, 3.97, 33.95], [-2.68, 2.41, 32.82], [-5.39, -2.27, 32.82], [-1.78, 0.85, 31.7], [-4.49, -0.71, 31.7], [-0.88, 5.53, 30.93], [-3.58, 3.97, 30.93], [-1.78, 0.85, 30.17], [-4.49, -0.7, 30.17], [-2.74, 2.53, 29.04], [-5.29, -2.23, 29.03], [-0.93, 5.48, 27.9], [-3.68, 3.93, 27.85], [-1.71, 0.88, 27.01], [-4.27, -0.63, 27.35], [-0.72, 5.51, 26.37], [-3.18, 3.87, 24.98], [-4.6, -2.4, 26.18]], "largest_force_eV_per_A": 0.069}, "notes_on_the_results": {"warnings": ["LiO's bare levels, and so the dipole, are those of its partly filled plane, and may be far from a real surface's. So may the line-up, where the crystals hardly bond.", "The joined cell has rearranged, moving an atom of O in LiO by 1.5 Å, and another search could end elsewhere.", "The crystals have begun to react or mix, and the values include that. These atoms have lost at least half of their shortest bonds to their own crystal, and are bonded to the other: 1 O of LiO (from O to N)."]}, "run_times": ["structure search with the learned potential PET-MAD and D3 (125 atoms): 185 s on 16 vCPUs (AMD EPYC).", "r²SCAN+rVV10 potentials and edges of a bulk crystal in our DFT code, 2 runs (5 to 8 atoms): 4 to 6 s each on 16 vCPUs (AMD EPYC).", "HSE06 band edges of a bulk crystal in our DFT code, 2 runs (5 to 8 atoms): 3 to 9 s each on 16 vCPUs (AMD EPYC, Intel Xeon).", "r²SCAN+rVV10 relaxation of a slab in our DFT code, 3 runs (45 to 125 atoms): 33 to 533 s each on 16 vCPUs (AMD EPYC, Intel Xeon).", "r²SCAN+rVV10 single point of a slab in our DFT code, 3 runs (45 to 125 atoms): 12 to 112 s each on 16 vCPUs (AMD EPYC, Intel Xeon)."]}